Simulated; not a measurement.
{"formula": "Zr9Mo4Rh", "space_group": "P6_3/mmc", "property": "orbital make-up of the electronic states", "method": {"name": "r²SCAN, with Löwdin's projections of the states", "program": "our DFT code", "known_error": "In our tests on 61 crystals, our DFT code and VASP agreed within 0.05 eV on a centre and 1 point on a share nine times in ten, but another choice of orbitals often changes a share by 10 to 60% of itself, and typically moves a centre by 0.1 eV, or by 0.3 for an early metal's d and 0.7 for a metal's p."}, "notes": ["Our DFT code projects the states on free atoms' orbitals, made orthogonal by Löwdin's method, and our own script averages over energy, so counts and shares are approximate.", "A shell's centre is the mean energy of the middle 80% of its filled states, over all its element's atoms, and its marks are the means around their 10% and 90% points. Its count includes its share of the bonds, so a formally empty shell has one too.", "Energies are from the Fermi level, and states are counted down to −12 eV, or −17 for Zr 4d and Mo 4d. A shell may have gaps between its marks, so its centre is a mean and needn't be a level. Weight in a distant band can pull a mark far out, and the centre too.", "Densities of states are of both spins, and are converged to about 5%, except beside narrow peaks and in dips. Those at the Fermi level are averaged over about 0.1 eV, so beside a steep edge they take in its tail.", "The rest of the states lies in shells that aren't named, such as most elements' outer s, or in no orbital, as between the atoms. Most metals' empty p shells aren't projected on, so their neighbours' counts and shares take in part of that weight."], "structure": {"cell": {"a": 8.859, "c": 8.45}, "sites": [["Zr", "6h", 0.5434, 0.0868, 0.25], ["Zr", "12k", 0.1979, 0.3958, 0.0543], ["Mo", "2a", 0, 0, 0], ["Mo", "6h", 0.8907, 0.7814, 0.25], ["Rh", "2c", "1/3", "2/3", 0.25]], "relaxed_in": "r²SCAN", "starting_structure": "a guess, made by putting other elements into another crystal's structure, and relaxing or resizing it with learned potentials"}, "values": {"filled_shells": {"Zr 4d": {"electrons_per_atom": 3.0, "centre_eV": -1.62, "lower_mark_eV": -3.5, "upper_mark_eV": -0.4}, "Mo 4d": {"electrons_per_atom": 5.3, "centre_eV": -2.03, "lower_mark_eV": -3.6, "upper_mark_eV": -0.6}, "Rh 4d": {"electrons_per_atom": 8.3, "centre_eV": -3.41, "lower_mark_eV": -3.9, "upper_mark_eV": -1.8}}, "states_at_the_fermi_level_per_eV_per_atom": 0.89, "mean_states_per_eV_per_atom_in_ranges_from_the_fermi_level": {"−1.5 to 0 eV": 1.18, "−0.3 to 0 eV": 0.84, "0 to 0.3 eV": 0.96, "0 to 1.5 eV": 1.02}, "shares_at_the_fermi_level_percent": {"Zr 4d": 58, "Mo 4d": 23, "Rh 4d": 2, "the rest": 17}, "states_at_the_fermi_level_per_eV_per_atom_of_its_element": {"Zr 4d": 0.8, "Mo 4d": 0.71, "Rh 4d": 0.29}}, "ground_state": {"method": "r²SCAN", "program": "our DFT code", "energy_above_hull_meV_per_atom": 6, "magnetic_order": "none"}, "notes_on_the_results": {"notes": ["Within 1.5 eV of the Fermi level the density of states, per eV and atom and averaged over about 0.1 eV, is highest (1.53) at the lower end of that range. Within 1.5 eV of the Fermi level it is lowest (0.65) at +0.35 eV."]}, "run_times": {"this_property": ["Our DFT code, r²SCAN single point with density of states (28 atoms, 5×5×5 k-mesh, 648-point k-mesh for the density of states): 2.2 min on 16 vCPUs (Intel Xeon)."]}}